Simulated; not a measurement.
{"formula": "AgAsOF4", "space_group": "P2_1/c", "property": "orbital make-up of the electronic states", "method": {"name": "r²SCAN, with Löwdin's projections of the states", "program": "our DFT code", "known_error": "In our tests on 61 crystals, our DFT code and VASP agreed within 0.05 eV on a centre and 1 point on a share nine times in ten, but another choice of orbitals often changes a share by 10 to 60% of itself, and typically moves a centre by 0.1 eV, or by 0.3 for an early metal's d and 0.7 for a metal's p."}, "notes": ["Our DFT code projects the states on free atoms' orbitals, made orthogonal by Löwdin's method, and our own script averages over energy, so counts and shares are approximate.", "A shell's centre is the mean energy of the middle 80% of its filled states, over all its element's atoms, and its marks are the means around their 10% and 90% points. Its count includes its share of the bonds, so a formally empty shell has one too.", "What a shell has below the lowest energy that is counted, as in the 2s bands of N, O and F, is left out, so its count can be short.", "Energies are from the valence-band top, and states are counted down to −12 eV, or −17 for As 4s. A shell may have gaps between its marks, so its centre is a mean and needn't be a level. Weight in a distant band can pull a mark far out, and the centre too.", "The shares of the highest filled and the lowest empty state are means over any states that are degenerate with them. Those within 0.3 eV can differ, since a flatter band nearby can outweigh that state.", "The remaining notes are on the crystal's structure and ground state.", "r²SCAN puts Cu's and Ag's filled d levels too high, so such a compound's gap is typically 1 to 2 eV too narrow, and can close."], "caution": "Some of these results are doubtful; see the notes after them.", "values": {"filled_shells": {"Ag 4d": {"electrons_per_atom": 10.0, "centre_eV": -0.71, "lower_mark_eV": -1.8, "upper_mark_eV": -0.3}, "As 4s": {"electrons_per_atom": 0.6, "centre_eV": -11.08, "lower_mark_eV": -11.7, "upper_mark_eV": -9.2}, "As 4p": {"electrons_per_atom": 1.0, "centre_eV": -7.13, "lower_mark_eV": -7.7, "upper_mark_eV": -5.0}, "O 2p": {"electrons_per_atom": 4.9, "centre_eV": -3.79, "lower_mark_eV": -7.7, "upper_mark_eV": -1.5}, "F 2p": {"electrons_per_atom": 5.6, "centre_eV": -4.59, "lower_mark_eV": -7.4, "upper_mark_eV": -3.1}}, "shares_within_0.3_eV_of_the_valence_band_top_percent": {"Ag 4d": 78, "O 2p": 14, "F 2p": 5, "the rest": 2}, "shares_within_0.3_eV_of_the_conduction_band_bottom_percent": {"As 4s": 23, "F 2p": 12, "O 2p": 4, "As 4p": 1, "the rest": 60}, "shares_of_the_highest_filled_state_percent": {"Ag 4d": 76, "O 2p": 15, "F 2p": 7, "the rest": 2}, "shares_of_the_lowest_empty_state_percent": {"As 4s": 22, "F 2p": 10, "O 2p": 3, "the rest": 64}}, "structure": {"cell": {"a": 4.94, "b": 6.073, "c": 12.44, "beta": 102.05}, "sites": [["Ag", "4e", 0.121, 0.1441, 0.1387], ["As", "4e", 0.4553, 0.1316, 0.4097], ["O", "4e", 0.3458, 0.1105, 0.5393], ["F", "4e", 0.1716, 0.5262, 0.837], ["F", "4e", 0.2499, 0.1363, 0.8694], ["F", "4e", 0.2693, 0.6861, 0.5356], ["F", "4e", 0.423, 0.6345, 0.2121]], "relaxed_in": "r²SCAN", "starting_structure": "a guess, made by putting other elements into another crystal's structure, and relaxing or resizing it with learned potentials"}, "ground_state": {"method": "r²SCAN", "program": "our DFT code", "energy_above_hull_meV_per_atom": 0, "magnetic_order": "none"}, "notes_on_the_results": {"notes": ["The rest of the states lies in shells that aren't named, such as most elements' outer s, or in no orbital, as between the atoms. At the conduction-band bottom it is so large that the named shells are a poor description. Most metals' empty p shells aren't projected on, so their neighbours' counts and shares take in part of that weight."]}, "run_times": {"this_property": ["Our DFT code, r²SCAN single point with density of states (28 atoms, 60 k-points, 540-point k-mesh for the density of states): 55 s on 16 vCPUs (AMD EPYC)."]}}